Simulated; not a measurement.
{"property": "the binding of an adsorbed atom to a step, and its effect on the step's energy", "crystal": "hcp Ru", "terrace": "(0001)", "step": "the B step (close-packed, with a triangular microfacet)", "guest": "I", "series": ["Adsorbed atoms at the B step (close-packed, with a triangular microfacet) on Ru(0001), by the guest", "I adsorbed at steps, by the surface and its step"], "method": "Plane-wave PAW DFT in VASP 6.6.1, in r²SCAN+rVV10, PBEsol and RPBE, with the datasets Ru and I (made for PBE), a cutoff of 400 eV and 0.3 eV of first-order Methfessel–Paxton smearing, from which the energies are extrapolated to none. In rVV10, b is 11.95. PBEsol relaxed the atoms, keeping their symmetry, until no force passed 0.018 eV/Å, with rough real-space projectors and 5 k-points in the whole zone. Each method's energy is a single point on that structure, stretched to the method's own bulk lattice, on 9 k-points in PBEsol and as dense a mesh in the others. The runs have no spin. There is no spin–orbit, zero-point or thermal term. No reconstruction was tried, though some real faces and edges have one. The slab is a (01-19) vicinal face of 138 atoms, about 5 layers thick with its lowest 69 atoms held, whose terraces are 10.5 Å wide on average, between A and B steps in turn. It has one guest in each 8.1 Å along the steps. All sites share that cell and k-mesh, and the single points have a dipole correction.", "definitions": "The guest was relaxed from 4 hollow, bridge and top sites in the terrace's middle, and from 6 at the step: the hollows beside its edge or its foot, which is the lower terrace's first bare row, and the edge's bridges and tops. Of those starts, 2 were stopped after at most 15 steps, while still moving and over 0.5 eV above the lowest at the same place. Starts that ended alike are listed once, and one that slid to a repeat of a terrace's site nearer to a step is left out, though it can lie lower. Up to three sites at each place, within 0.25 eV of its lowest, then had each method's single point. No vibrations were calculated, so some sites may be saddles. Sites under the surface, at kinks or in place of a host's atom weren't tried, and may lie lower. The binding is the lowest energy in the terrace's middle less the lowest at the step, so a positive one means that the guest gathers at steps. The ratio of occupancies is the Boltzmann factor of that alone, for dilute guests in equilibrium. The change in the step's energy is for moving one guest from the terraces to each 8.1 Å of step. Distances are PBEsol's, with the edge and the terrace's plane taken at the unrelaxed sites, and neighbours' coordinates are along the step, across it towards the lower terrace, and up from the terrace. A change in the work function is from the clean slab's, is converged only to about 0.04 eV, and is left out where a run's density hadn't settled enough for that.", "known_errors": "This method missed our check against 30 observations of whether a guest gathers at steps, which asked it to beat always guessing steps. The sign of r²SCAN+rVV10's binding was right in 27 of the 29 that it was run on, and PBEsol's and RPBE's in 28 of 30, exactly as many as by that guess. Every wrong sign was that of a binding within about 0.06 eV of zero, and r²SCAN+rVV10's for Fe in Pt compared unlike magnetic states. The test is weak: only two of the observed guests stay on terraces, several were seen as rows and not as single atoms, and it doesn't test the binding's size. Those counts are for our usual k-mesh. On a denser one, r²SCAN+rVV10's binding of S on Cu(100) goes from just under zero to 0.02 eV, which makes that sign wrong too. The cell's size is the largest numerical error that we found. In PBEsol tests of guests on Cu, Mo and Ru, terraces about 1.5 times as wide moved the binding by 0.01 to 0.12 eV, which is 5 to 40% of those over 0.1 eV. From five to seven layers, that of Cu in Mo ranged from 0.30 to 0.35 eV. From five to eight, that of In in Cu fell from 0.13 to 0.09 eV, though on a denser k-mesh only from 0.11 to 0.10. Denser meshes moved four guests' bindings by at most 0.02 eV (17%), but that of S on a thinner slab of Cu(100) from 0.03 to 0.06 eV. For 40 guests on Cu and Ag that we chose for their sensitivity to the mesh, one 1.4 times as dense each way as our usual one moved the bindings by a median of 0.03 eV and by at most 0.05 eV, and those over 0.1 eV by 4 to 30%. On Al, a mesh 1.7 times as dense each way as our usual one moved them by up to 0.05 eV, which took that of Ag from 0.25 to 0.20 eV (20%). Relaxing in each method moved those of In and O on Cu, which have no spin, by under 0.01 eV (5%). In r²SCAN+rVV10 it lowered that of Mo in Cu, whose moment differs between methods, by 0.03 eV (19%). Randomly moved starts found no lower site in four cases.", "binding_to_the_step_eV": {"r²SCAN+rVV10": 0.16, "PBEsol": 0.18, "RPBE": 0.2}, "agreement": "The methods agree on its sign, and their range is 24% of their mean.", "lowest_at_the_step": {"r²SCAN+rVV10": "site 3", "PBEsol": "site 3", "RPBE": "site 3"}, "check_of_the_k_mesh": "On the relaxations' mesh, which is about 1.5 times as coarse each way, PBEsol's binding changes by +9 meV (5%), and its energies relative to the terrace by up to 9 meV. The values' own mesh usually errs by much less.", "log10_of_the_ratio_of_the_best_step_site's_occupancy_to_the_best_terrace_site's": {"25 °C": {"r²SCAN+rVV10": 2.6, "PBEsol": 3.0, "RPBE": 3.3}, "200 °C": {"r²SCAN+rVV10": 1.7, "PBEsol": 1.9, "RPBE": 2.1}, "400 °C": {"r²SCAN+rVV10": 1.2, "PBEsol": 1.3, "RPBE": 1.5}}, "change_in_the_step's_energy_at_this_coverage_meV_per_ang": {"r²SCAN+rVV10": -19, "PBEsol": -22, "RPBE": -24}, "clean_A_and_B_steps_mean_energy_from_thicker_slabs_meV_per_ang": {"r²SCAN+rVV10": 229, "PBEsol": 230, "RPBE": 187}, "sites": [{"site": 1, "place": "on the terrace, in an fcc hollow", "nearest_atoms": "3 Ru of the terrace at 2.68 to 2.70 Å", "above_the_terrace's_plane_ang": 2.13, "energy_relative_to_the_lowest_on_the_terrace_eV": {"r²SCAN+rVV10": 0.0, "PBEsol": 0.0, "RPBE": 0.0}, "neighbours_from_the_guest_ang": ["Ru -1.37 0.76 -2.18", "Ru 1.37 0.76 -2.18", "Ru 0.00 -1.59 -2.18"]}, {"site": 2, "place": "on the terrace, in an hcp hollow", "nearest_atoms": "3 Ru of the terrace at 2.67 to 2.71 Å", "above_the_terrace's_plane_ang": 2.12, "energy_relative_to_the_lowest_on_the_terrace_eV": {"r²SCAN+rVV10": 0.06, "PBEsol": 0.06, "RPBE": 0.07}}, {"site": 3, "place": "at the step, in an fcc hollow", "nearest_atoms": "2 Ru of the edge at 2.68 Å and 1 Ru of the terrace at 2.69 Å", "beyond_the_edge_ang": -0.72, "above_the_edge_ang": 2.08, "energy_relative_to_the_lowest_on_the_terrace_eV": {"r²SCAN+rVV10": -0.16, "PBEsol": -0.18, "RPBE": -0.2}, "neighbours_from_the_guest_ang": ["Ru -1.37 0.67 -2.21", "Ru 1.37 0.67 -2.21", "Ru 0.00 -1.62 -2.15"]}, {"site": 4, "place": "at the step, in an hcp hollow", "nearest_atoms": "1 Ru of the edge at 2.67 Å and 2 Ru of the terrace at 2.71 Å", "beyond_the_edge_ang": -1.47, "above_the_edge_ang": 2.11, "energy_above_this_place's_lowest_in_the_relaxations_eV": {"PBEsol": 0.27}}, {"site": 5, "place": "at the step", "nearest_atoms": "2 Ru of the edge at 2.83 Å, 2 Ru of the terrace at 2.83 Å and 1 Ru of the foot at 2.84 Å", "beyond_the_edge_ang": 2.34, "above_the_edge_ang": 0.2, "energy_above_this_place's_lowest_in_the_relaxations_eV": {"PBEsol": 0.32}}, {"site": 6, "place": "at the step", "nearest_atoms": "1 Ru of the edge at 2.66 Å and 1 Ru of the terrace at 2.68 Å", "beyond_the_edge_ang": 2.5, "above_the_edge_ang": 0.47, "energy_above_this_place's_lowest_in_the_relaxations_eV": {"PBEsol": 0.51}}], "clean_slab_in_PBEsol": {"work_function_eV": 4.86, "atom_of_the_terrace": {"neighbours_within_3.1_ang": 9, "filled_d_states'_centre_relative_to_the_Fermi_level_eV": -2.71}, "atom_of_the_foot": {"neighbours_within_3.1_ang": 11, "filled_d_states'_centre_relative_to_the_Fermi_level_eV": -3.09}, "atom_of_the_edge": {"neighbours_within_3.1_ang": 7, "filled_d_states'_centre_relative_to_the_Fermi_level_eV": -2.6}}, "bulk_lattices_ang": {"r²SCAN+rVV10": {"a": 2.701, "c": 4.253}, "PBEsol": {"a": 2.687, "c": 4.235}, "RPBE": {"a": 2.728, "c": 4.299}}, "run_times": ["r²SCAN+rVV10 fit of a bulk lattice, in VASP (2 atoms): 517 s on 16 vCPUs (AMD EPYC).", "PBEsol fit of a bulk lattice, in VASP (2 atoms): 189 s on 16 vCPUs (AMD EPYC).", "RPBE fit of a bulk lattice, in VASP (2 atoms): 158 s on 16 vCPUs (AMD EPYC).", "PBEsol relaxation of a slab, in VASP, 14 runs (46 to 139 atoms): 730 to 6,236 s each on 32 vCPUs (AMD EPYC, Intel Xeon).", "PBEsol relaxation of a slab, in VASP, which ended unfinished, 8 runs (139 atoms): 3,841 to 7,813 s each on 32 vCPUs (AMD EPYC, Intel Xeon).", "PBEsol single point of a slab, in VASP, 8 runs (138 to 139 atoms): 1,427 to 4,052 s each on 32 vCPUs (AMD EPYC, Intel Xeon).", "r²SCAN+rVV10 single point of a slab, in VASP, 6 runs (139 atoms): 2,215 to 4,696 s each on 32 vCPUs (AMD EPYC, Intel Xeon).", "RPBE single point of a slab, in VASP, 6 runs (139 atoms): 1,513 to 2,377 s each on 32 vCPUs (AMD EPYC, Intel Xeon)."]}